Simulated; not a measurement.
{"reaction": "Rh(Me-amd)(CO) + H2O → RhH(Me-amd)(OH)(CO)", "what": "Oxidative addition in the gas: the metal inserts into the O–H bond of H2O.", "abbreviations": {"Me-amd": "N,N'-dimethylacetamidinate, C4H9N2"}, "about": "One reaction of two uncharged molecules in the gas. The first is a precursor for atomic layer or chemical vapour deposition, a fragment of one or the product of its earlier exchanges, and the other a co-reactant, etchant, by-product or radical that it may meet. Such reactions run where doses overlap, and are only analogues of those on a surface. The reaction was listed by rule, so the same pair may react faster in another way, and its molecules may never have been made. Each is taken as a monomer, though some, such as BH3 and many of Al's, dimerise. Formulas show which atoms are joined, and no multiple bonds.", "method": {"program": "PySCF 2.15.1, in Gaussian basis sets with density fitting. Elements beyond Kr have scalar-relativistic core potentials, and lighter ones no relativity.", "search": "The learned potential OrbMol-v2 searched each molecule's shapes, conformers and spins. It sought the path from random guesses with the bonds half made, and by drawing the free molecules together, and followed each saddle down on both sides. Isomers of one complex are taken to interconvert freely.", "structures": "The lowest few forms of each molecule and the lowest path's saddles were relaxed in ωB97X-D3(BJ), in def2-TZVP with def2-SVP on C and H. So were that path's intermediates, and the reactants' complex and the deepest one where the potential binds them by over 34 kJ/mol, in one whole spin. That functional also gave the harmonic vibrations (by finite differences), the dipoles, the Mayer bond orders and the Hirshfeld charges, whose free atoms are spherical, spin-restricted Hartree–Fock ones.", "energies": "Single points on those structures in def2-TZVPD, with no counterpoise correction. ωB97M-V is the main method, and each molecule has the spin that is lowest in it. Open shells are unrestricted, and so is a singlet saddle, pair's complex or molecule with a partly filled d shell, where ωB97X-D3(BJ) finds that lower. Those states were tested for stability only in that functional, from which the others start. The d⁰ molecules of Cr, Ru and Os were tested too, unless a doubt says otherwise, but are taken as open shells only where all four functionals prefer that by 8 kJ/mol or more, since exact exchange favours it. Other singlet molecules are restricted and untested. r²SCAN has no exact exchange, and usually puts barriers too low. Spin–orbit coupling is left out, but for the levels of free O, OH and halogen atoms, which are from separate first-order PBE0 runs in our DFT code.", "thermal_terms": "Ideal gases at 1 bar, of rigid rotors with unscaled harmonic vibrations, each in one conformer. The entropy of modes under about 100 cm⁻¹ is damped by Grimme's formula. All the methods share these terms.", "rates": "Transition-state theory from the free reactants over each saddle, with Eckart's tunnelling. That is in series with their meeting, as hard spheres 5 Å across, and with the products' parting, by detailed balance with such a meeting (or for a single product, with its falling apart at kT/h). They're forward rates, in the limit of high pressure, with any complex in a steady state. An error of 10 kJ/mol changes one eightfold at 300 °C. The shared entropies' error can be tenfold too, and isn't in the spread."}, "known_errors": ["Against measurements on small molecules, ωB97M-V missed three of our five marks. Its reaction enthalpies are off by 7 kJ/mol on average (8%) in 27 cases with no transition metal, which passed, and by 20 (24%) in 14 with one, which missed. Its 16 rates of abstraction are off threefold on average, which passed. Its 12 other rates are off twentyfold, and their changes between like cases by 106%, which missed. The worst are its only two of transition metals: Ti(NMe2)4 with NH3 is ten million times too slow, for no known reason, and Fe(CO)4 with H2, which changes spin, 20,000 times too fast. Its 20 activation energies are off by 7 kJ/mol (42%), which missed. In that order CCSD(T), which lacks that Ti case, is off by 6%, 16%, elevenfold, eightfold and 21%. Four more cases have no calculated rate. Nearly all the rates are of silanes and germanes, and none is of Mo, W, Ru, Rh or Ir, nor of an exchange between centres, a silylation, an addition to an oxo or a transfer of O.", "In 47 random cases with a rate, most of them small, a separate search from other random starts gave one over ten times higher in 1 (2%), by 300,000 times, and over ten times lower in 2.", "DFT refines only the potential's lowest saddle for a stage, unless that fails. "], "molecules": {"Rh(Me-amd)(CO)": {"spin": "singlet", "charges_e": ["Rh +0.21"], "dipole_D": 3.71, "symmetry_number": 1}, "H2O": {"spin": "singlet", "reacting_bonds": ["O–H 0.96 Å, order 1.00"], "dipole_D": 2.05, "symmetry_number": 2}, "RhH(Me-amd)(OH)(CO)": {"spin": "singlet", "reacting_bonds": ["Rh–O 1.95 Å, order 0.86", "Rh–H 1.50 Å, order 0.95"], "charges_e": ["Rh +0.43"], "dipole_D": 3.71, "symmetry_number": 1}}, "the_parted_bond_in_the_product": "O–H 2.79 Å, order 0.00", "reaction_enthalpy_at_298_K_kJ_mol": {"ωB97M-V": -27.8, "PW6B95-D3(BJ)": -23.6, "PBE0-D3(BJ)": -32.5, "r²SCAN-D4": -66.9, "range": "43.3 kJ/mol, 115% of their mean size", "signs": "agree"}, "of_which_zero_point_kJ_mol": 2.8, "reaction_entropy_at_298_K_J_mol_K": -151.8, "ωB97M-V_reaction_free_energy_at_1_bar_kJ_mol": {"100 °C": 29.1, "200 °C": 44.4, "300 °C": 59.5, "400 °C": 74.3}, "paths": [{"whole_spin": "singlet", "tries": 264, "path": "The lowest found. A lower one may exist.", "stages": [{"saddle_between": "the reactants' complex and the product, by descents on the potential, whose saddle is like this one", "imaginary_mode_cm-1": "1000i", "enthalpy_over_the_free_reactants_at_298_K_kJ_mol": {"ωB97M-V": 21.7, "PW6B95-D3(BJ)": 23.2, "PBE0-D3(BJ)": 13.2, "r²SCAN-D4": -19.5, "range": "42.7 kJ/mol, 220% of their mean size", "signs": "differ"}, "of_which_zero_point_kJ_mol": -1.4, "entropy_at_298_K_J_mol_K": -156.5, "parting": ["O–H 1.53 Å, order 0.31"], "forming": ["Rh–O 2.04 Å, order 0.58", "Rh–H 1.53 Å, order 0.75"], "charge_on_the_first_reactants_atoms_e": 0.19, "structure_Å": "Rh 0.00 0.00 0.00; C -1.44 2.80 -0.73; H -1.73 2.45 -1.73; H -2.33 2.72 -0.08; H -1.17 3.86 -0.82; N -0.33 2.00 -0.26; C 0.33 2.29 0.87; C 0.21 3.60 1.60; H 0.26 4.44 0.90; H 1.00 3.71 2.36; H -0.77 3.65 2.11; N 1.05 1.26 1.26; C 1.74 1.15 2.52; H 2.60 1.84 2.57; H 2.13 0.13 2.62; H 1.09 1.35 3.39; C -1.15 -0.76 -1.25; O -1.89 -1.19 -2.00; O 0.70 -1.72 0.83; H 0.35 -2.51 0.41; H -0.58 -0.92 1.08"}], "lowest_complexes_found": [{"what": "the reactants' complex", "enthalpy_over_the_free_reactants_at_298_K_kJ_mol": {"ωB97M-V": -80.8, "PW6B95-D3(BJ)": -76.0, "PBE0-D3(BJ)": -79.8, "r²SCAN-D4": -88.8, "range": "12.8 kJ/mol, 16% of their mean size", "signs": "agree"}, "entropy_at_298_K_J_mol_K": -136.4, "parting": ["O–H 0.97 Å, order 0.96"], "forming": ["Rh–O 2.19 Å, order 0.28", "Rh–H 2.63 Å, order 0.00"], "charge_on_the_first_reactants_atoms_e": -0.19}]}], "rates": {"°C": [100, 200, 300, 400], "log10_rate_constant_cm3_per_molecule_and_s": {"ωB97M-V": [-17.3, -16.6, -16.1, -15.7], "PW6B95-D3(BJ)": [-17.5, -16.8, -16.2, -15.8], "PBE0-D3(BJ)": [-16.2, -15.7, -15.3, -15.0], "r²SCAN-D4": [-11.9, -12.2, -12.5, -12.6], "range": [5.6, 4.6, 3.7, 3.2]}, "ωB97M-V_log10_chance_per_collision": [-8.1, -7.4, -6.9, -6.5], "ωB97M-V_limited_at_300_°C_by": "a saddle", "ωB97M-V_tunnelling_factor_at_the_highest_saddle": [2.0, 1.5, 1.3, 1.2]}, "doubts": ["A single product has to lose its energy in collisions, so at a reactor's low pressure the rate can be far lower, or the product may fall apart in another way."], "run_times": ["search over shapes, conformers and spins, with the learned potential OrbMol-v2, 3 runs (3 to 21 atoms): 13 to 221 s each on 4 vCPUs (AMD EPYC, Intel Xeon).", "ωB97X-D3(BJ) relaxations and vibrations, and single points in four functionals, in PySCF, 2 runs (18 to 21 atoms): 2,462 to 3,231 s each on 8 vCPUs (AMD EPYC).", "ωB97X-D3(BJ) relaxations and vibrations, and single points in four functionals, in PySCF (3 atoms): 18 s on 4 vCPUs (AMD EPYC).", "search for a reaction's path, with the learned potential OrbMol-v2, 3 runs (21 atoms): 434 to 885 s each on 16 vCPUs (AMD EPYC, Intel Xeon).", "ωB97X-D3(BJ) saddle search and vibrations, and single points in four functionals, in PySCF (21 atoms): 1,624 s on 8 vCPUs (AMD EPYC).", "ωB97X-D3(BJ) relaxation of a complex, its vibrations, and single points in four functionals, in PySCF (21 atoms): 2,094 s on 8 vCPUs (AMD EPYC)."]}